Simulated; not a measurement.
{"formula": "RaAgF4", "space_group": "I4/mcm", "property": "altermagnetism and spin splitting", "method": {"name": "r²SCAN", "program": "dft", "known_error": "Its classing of a given order agreed with a second analysis for all 137 antiferromagnets in our tests, so it is as sure as the calculated order and structure."}, "notes": ["The values leave out spin–orbit coupling.", "The remaining notes are on the crystal's structure and ground state.", "Nearly all the compounds of Ra from which the hull is built are copies of like elements' compounds, so a missing competing phase is likelier than usual.", "r²SCAN can choose the wrong magnetic order, or give one to a crystal that really has none."], "caution": "The crystal's structure or ground state is in some doubt; see the notes after the results.", "values": {"is_altermagnet": false, "largest_spin_moment_within_a_sphere_μB": 0.57, "best_other_order_less_best_altermagnet_meV_per_magnetic_atom": -2.0}, "structure": {"cell": {"a": 6.242, "c": 11.637}, "sites": [["Ag", "4d", 0, 0.5, 0], ["Ra", "4a", 0, 0, 0.25], ["F", "16l", 0.1713, 0.6713, 0.1234]], "relaxed_in": "r²SCAN", "starting_structure": "a guess, made by putting other elements into another crystal's structure, with its cell estimated from like compounds, by learned potentials and a fit to DFT's volumes"}, "ground_state": {"method": "r²SCAN", "program": "dft", "energy_above_hull_meV_per_atom": 8, "magnetic_order": "antiferromagnetic"}, "notes_on_the_results": {"notes": ["In the calculated order, spins are parallel out to 4.41 Å, and opposed in all of the Ag–Ag pairs at 5.82 Å and in none at 6.24 Å. The real crystal's pattern can be another.", "It isn't an altermagnet, since a translation takes one spin's atoms to the other's, which makes the two spins' bands the same at every k-point. Of the orders that were searched, the best altermagnet lies 2 meV per Ag higher. That compares the best order of each sort on the structure and k-points of the search's rougher runs, and so leaves out what each gains by relaxing.", "The remaining notes are on the crystal's structure and ground state.", "Without a U, the gap in r²SCAN of a compound with moments on an open d shell can be several times too narrow."]}}